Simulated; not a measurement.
{"material": "amorphous Ge₂₉As₂₄Se₃₄.₈S₁₂.₂", "family": "chalcogenide glasses", "design": {"Ge": 29, "As": 24, "Sb": 0, "Si": 0, "Ga": 0, "chalcogens": {"Se": 74, "S": 26}}, "nominal_atomic_percent": {"Ge": 29, "As": 24, "Se": 34.78, "S": 12.22}, "method": "One small cell of this glass, which a learned potential quenched from the melt. r²SCAN-D3 in the DFT code relaxed the atoms without spin, in a cell whose volume the potential had set, and HSE06 was run on the result. A gap lies between a cell's highest filled and lowest empty levels at Γ. The gap without tail states leaves about four orbitals per hundred atoms out of each band. The formation energy is from the elements' crystals, with no correction. The quench is many orders of magnitude faster than any real melt's, and the glass has no hydrogen or pores, so a deposited film may be denser or lighter. This composition may crystallise or unmix when it is really melted. In tests r²SCAN-D3 lowered the potential's resting cells by 20 to 75 meV/atom, so the potential's structures are approximate.", "check_against_measurements": "None of these values has been checked against measurements.", "atoms_in_the_cell": {"As": 20, "Ge": 24, "S": 10, "Se": 29}, "shows_crystalline_order": false, "formation_energy_ev_per_atom": -0.097, "r2scan_gap_ev": 0.933, "r2scan_gap_without_tail_states_ev": 1.644, "hse06_gap_ev": 1.27, "hse06_gap_without_tail_states_ev": 2.09, "relaxation": {"converged": true, "steps": 24, "energy_change_ev": -2.335, "largest_force_left_ev_per_angstrom": 0.042}, "structure_from_the_learned_potential": {"cubic_cell_side_angstrom": 13.262, "positions_angstrom": {"As": [[12.82, 6.475, 2.495], [9.228, 12.775, 1.052], [5.821, 7.785, 2.977], [2.556, 6.417, 9.402], [10.745, 5.714, 1.374], [0.359, 0.146, 7.97], [6.855, 7.886, 5.23], [8.733, 2.916, 12.98], [6.888, 6.194, 9.021], [9.297, 7.724, 1.677], [11.282, 2.651, 2.379], [11.126, 9.193, 0.91], [4.866, 11.865, 9.667], [6.543, 8.61, 8.542], [5.399, 5.402, 7.194], [0.439, 7.181, 8.336], [9.915, 7.944, 4.072], [3.083, 2.747, 10.876], [12.458, 6.939, 0.097], [8.969, 1.857, 1.994]], "Ge": [[1.282, 11.135, 4.071], [3.183, 9.578, 1.37], [10.354, 0.803, 9.199], [8.701, 8.618, 11.323], [11.102, 2.714, 4.864], [4.407, 3.498, 8.649], [9.26, 5.108, 6.711], [1.661, 11.78, 12.739], [8.064, 0.825, 6.556], [3.149, 8.254, 11.084], [12.441, 0.542, 1.986], [8.201, 0.573, 12.323], [0.316, 5.087, 7.053], [6.174, 0.689, 8.293], [0.606, 4.815, 13.044], [12.591, 0.808, 5.645], [12.181, 4.0, 9.914], [5.282, 9.452, 10.546], [2.747, 7.149, 5.192], [5.565, 1.587, 4.4], [1.829, 10.945, 9.137], [6.643, 6.4, 12.713], [2.244, 0.121, 3.36], [5.38, 2.383, 11.676]], "S": [[8.804, 6.42, 11.686], [5.426, 5.944, 10.713], [8.833, 12.897, 10.396], [3.839, 11.216, 0.044], [3.881, 7.098, 7.553], [8.414, 6.238, 4.654], [0.136, 11.178, 7.719], [0.469, 3.319, 8.432], [4.42, 0.189, 2.957], [12.41, 0.324, 9.914]], "Se": [[4.445, 6.004, 3.736], [8.734, 2.945, 5.437], [5.862, 0.181, 12.399], [1.115, 9.578, 10.978], [2.66, 12.86, 10.365], [6.776, 9.509, 12.452], [8.78, 9.224, 9.033], [12.178, 12.288, 3.904], [4.282, 1.566, 7.08], [6.675, 2.758, 9.623], [2.834, 4.743, 12.156], [10.06, 12.902, 7.12], [10.66, 9.788, 11.935], [7.11, 12.95, 4.744], [3.791, 10.685, 7.847], [10.014, 3.175, 9.254], [1.473, 1.754, 4.912], [6.464, 3.71, 0.146], [8.364, 9.678, 4.68], [12.595, 3.085, 12.087], [11.601, 5.012, 5.612], [1.413, 0.894, 1.201], [11.409, 12.893, 0.066], [0.915, 4.509, 2.138], [4.43, 9.72, 3.405], [0.913, 10.142, 1.849], [12.033, 6.396, 9.907], [3.235, 7.529, 0.17], [2.05, 4.825, 5.529]]}}, "structure_relaxed_by_dft": {"cubic_cell_side_angstrom": 13.262, "positions_angstrom": {"As": [[12.754, 6.696, 2.495], [9.454, 12.796, 1.15], [5.719, 8.044, 2.877], [2.699, 6.213, 9.532], [10.616, 5.842, 1.526], [0.311, 0.177, 8.01], [6.663, 8.888, 5.023], [8.951, 2.869, 12.854], [7.046, 5.899, 9.165], [9.089, 7.761, 1.896], [11.428, 2.827, 2.23], [10.856, 9.318, 1.144], [4.813, 11.675, 9.785], [6.736, 8.277, 8.424], [5.458, 5.065, 7.44], [0.678, 7.017, 8.253], [9.77, 8.36, 4.184], [3.253, 2.562, 11.103], [12.08, 7.365, 0.254], [9.13, 1.936, 1.921]], "Ge": [[0.691, 10.8, 3.96], [2.974, 9.638, 1.054], [10.215, 0.762, 9.066], [8.768, 8.624, 11.352], [11.213, 2.745, 4.701], [4.538, 3.163, 8.828], [9.851, 5.034, 7.087], [1.312, 11.94, 12.759], [7.813, 1.542, 6.571], [3.278, 8.246, 10.889], [12.514, 0.675, 1.94], [8.391, 0.495, 12.42], [0.73, 4.911, 6.984], [6.185, 0.028, 8.224], [0.907, 5.259, 12.606], [12.314, 0.681, 5.714], [12.332, 3.902, 9.862], [5.48, 9.362, 10.277], [2.908, 6.858, 5.124], [4.938, 1.665, 4.647], [1.779, 10.933, 9.012], [6.679, 6.424, 12.791], [2.012, 12.952, 3.664], [5.567, 2.061, 11.78]], "S": [[8.875, 6.475, 11.79], [5.504, 5.841, 10.799], [8.763, 12.908, 10.362], [3.572, 11.277, 12.99], [4.018, 6.814, 7.742], [8.128, 7.131, 5.206], [0.16, 11.216, 7.491], [0.621, 3.185, 8.397], [4.182, 12.865, 3.939], [12.197, 0.222, 9.825]], "Se": [[4.857, 6.062, 3.941], [8.99, 3.558, 5.25], [6.102, 13.226, 12.721], [1.163, 9.436, 10.765], [2.099, 13.037, 9.995], [6.684, 9.28, 12.368], [8.865, 9.149, 9.054], [11.879, 12.349, 3.769], [4.147, 1.268, 7.308], [6.686, 2.229, 9.644], [3.254, 4.223, 12.707], [9.659, 13.192, 6.947], [10.366, 10.123, 12.196], [7.103, 0.452, 4.578], [3.817, 10.549, 7.877], [10.081, 3.229, 9.179], [1.192, 1.557, 4.881], [6.674, 3.581, 0.034], [8.426, 10.369, 4.256], [12.802, 3.191, 12.009], [11.967, 4.961, 5.625], [1.561, 0.657, 1.403], [11.543, 13.025, 13.259], [0.892, 4.884, 1.806], [3.968, 9.631, 3.203], [0.677, 10.177, 1.474], [12.103, 6.289, 9.602], [3.302, 7.551, 13.217], [2.481, 4.476, 5.526]]}}, "run_times": ["a learned potential's quench at 0.5 K/ps in LAMMPS, 4 melts to a run, 4 runs (400 atoms): 6,341 to 9,045 s each on 4 vCPUs (AMD EPYC).", "a learned potential's quench of 6 small cells in LAMMPS (83 atoms): 241 s on 4 vCPUs (AMD EPYC).", "r²SCAN-D3 relaxation, 6 runs (78 to 83 atoms): 117 to 665 s each on 16 vCPUs (AMD EPYC, Intel Xeon).", "r²SCAN-D3 single point, 6 runs (78 to 83 atoms): 10 to 26 s each on 16 vCPUs (AMD EPYC, Intel Xeon).", "HSE06 single point, 6 runs (78 to 83 atoms): 27 to 89 s each on 16 vCPUs (AMD EPYC, Intel Xeon)."]}